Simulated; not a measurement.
{"reaction": "SiH2Cl2 + SiCl2 → SiH2ClSiCl3", "what": "Insertion in the gas: SiCl2 inserts into the Si–Cl bond.", "about": "One reaction of two uncharged molecules in the gas. The first is a precursor for atomic layer or chemical vapour deposition, a fragment of one or the product of its earlier exchanges, and the other a co-reactant, etchant, by-product or radical that it may meet. Such reactions run where doses overlap, and are only analogues of those on a surface. The reaction was listed by rule, so the same pair may react faster in another way, and its molecules may never have been made. Each is taken as a monomer, though some, such as BH3 and many of Al's, dimerise. Formulas show which atoms are joined, and no multiple bonds.", "method": {"program": "PySCF 2.15.1, in Gaussian basis sets with density fitting. Elements beyond Kr have scalar-relativistic core potentials, and lighter ones no relativity.", "search": "The learned potential OrbMol-v2 searched each molecule's shapes, conformers and spins. It sought the path from random guesses with the bonds half made, and by drawing the free molecules together, and followed each saddle down on both sides. Isomers of one complex are taken to interconvert freely.", "structures": "The lowest few forms of each molecule and the lowest path's saddles were relaxed in ωB97X-D3(BJ), in def2-TZVP with def2-SVP on C and H. So were that path's intermediates, and the reactants' complex and the deepest one where the potential binds them by over 34 kJ/mol, in one whole spin. That functional also gave the harmonic vibrations (by finite differences), the dipoles, the Mayer bond orders and the Hirshfeld charges, whose free atoms are spherical, spin-restricted Hartree–Fock ones.", "energies": "Single points on those structures in def2-TZVPD, with no counterpoise correction. ωB97M-V is the main method, and each molecule has the spin that is lowest in it. Open shells are unrestricted, and so is a singlet saddle, pair's complex or molecule with a partly filled d shell, where ωB97X-D3(BJ) finds that lower. Those states were tested for stability only in that functional, from which the others start. The d⁰ molecules of Cr, Ru and Os were tested too, unless a doubt says otherwise, but are taken as open shells only where all four functionals prefer that by 8 kJ/mol or more, since exact exchange favours it. Other singlet molecules are restricted and untested. r²SCAN has no exact exchange, and usually puts barriers too low. Spin–orbit coupling is left out, but for the levels of free O, OH and halogen atoms, which are from separate first-order PBE0 runs in our DFT code.", "CCSD(T)": "On restricted Hartree–Fock orbitals with a frozen core, in def2-TZVPP, plus MP2's change on going to def2-QZVPP. It isn't extrapolated to a complete basis. Transition metals' outer s and p shells, and the d shells of Ga to Br and In to I, are correlated in these valence bases with no counterpoise correction, which overbinds their saddles and complexes (by up to 26 kJ/mol, or 39%, in a few tests in MP2).", "thermal_terms": "Ideal gases at 1 bar, of rigid rotors with unscaled harmonic vibrations, each in one conformer. The entropy of modes under about 100 cm⁻¹ is damped by Grimme's formula. All the methods share these terms.", "rates": "Transition-state theory from the free reactants over each saddle, with Eckart's tunnelling. That is in series with their meeting, as hard spheres 5 Å across, and with the products' parting, by detailed balance with such a meeting (or for a single product, with its falling apart at kT/h). They're forward rates, in the limit of high pressure, with any complex in a steady state. An error of 10 kJ/mol changes one eightfold at 300 °C. The shared entropies' error can be tenfold too, and isn't in the spread."}, "known_errors": ["Against measurements on small molecules, ωB97M-V missed three of our five marks. Its reaction enthalpies are off by 7 kJ/mol on average (8%) in 27 cases with no transition metal, which passed, and by 20 (24%) in 14 with one, which missed. Its 16 rates of abstraction are off threefold on average, which passed. Its 12 other rates are off twentyfold, and their changes between like cases by 106%, which missed. The worst are its only two of transition metals: Ti(NMe2)4 with NH3 is ten million times too slow, for no known reason, and Fe(CO)4 with H2, which changes spin, 20,000 times too fast. Its 20 activation energies are off by 7 kJ/mol (42%), which missed. In that order CCSD(T), which lacks that Ti case, is off by 6%, 16%, elevenfold, eightfold and 21%. Four more cases have no calculated rate. Nearly all the rates are of silanes and germanes, and none is of Mo, W, Ru, Rh or Ir, nor of an exchange between centres, a silylation, an addition to an oxo or a transfer of O.", "In 47 random cases with a rate, most of them small, a separate search from other random starts gave one over ten times higher in 1 (2%), by 300,000 times, and over ten times lower in 2.", "DFT refines only the potential's lowest saddle for a stage, unless that fails. "], "molecules": {"SiH2Cl2": {"spin": "singlet", "reacting_bonds": ["Si–Cl 2.04 Å, order 1.18"], "charges_e": ["Si +0.35"], "dipole_D": 1.23, "symmetry_number": 2}, "SiCl2": {"spin": "singlet", "dipole_D": 0.89, "symmetry_number": 2}, "SiH2ClSiCl3": {"spin": "singlet", "reacting_bonds": ["Si–Si 2.32 Å, order 0.91", "Si–Cl 2.04 Å, order 1.21"], "charges_e": ["Si +0.25", "Si +0.25"], "dipole_D": 1.32, "symmetry_number": 1}}, "the_parted_bond_in_the_product": "Si–Cl 3.56 Å, order 0.03", "reaction_enthalpy_at_298_K_kJ_mol": {"ωB97M-V": -123.4, "PW6B95-D3(BJ)": -133.5, "PBE0-D3(BJ)": -151.3, "r²SCAN-D4": -150.4, "CCSD(T)": -134.0, "range": "27.9 kJ/mol, 20% of their mean size", "signs": "agree"}, "of_which_zero_point_kJ_mol": 4.7, "reaction_entropy_at_298_K_J_mol_K": -163.1, "ωB97M-V_reaction_free_energy_at_1_bar_kJ_mol": {"100 °C": -61.7, "200 °C": -44.4, "300 °C": -27.3, "400 °C": -10.1}, "paths": [{"whole_spin": "singlet", "tries": 192, "path": "The lowest found. A lower one may exist.", "stages": [{"saddle_between": "the reactants' complex and the product, by descents in DFT", "imaginary_mode_cm-1": "193i", "enthalpy_over_the_free_reactants_at_298_K_kJ_mol": {"ωB97M-V": 46.2, "PW6B95-D3(BJ)": 30.5, "PBE0-D3(BJ)": 18.1, "r²SCAN-D4": 18.3, "CCSD(T)": 47.4, "range": "29.3 kJ/mol, 91% of their mean size", "signs": "agree"}, "of_which_zero_point_kJ_mol": 2.2, "entropy_at_298_K_J_mol_K": -171.0, "parting": ["Si–Cl 2.30 Å, order 0.66"], "forming": ["Si–Si 2.45 Å, order 0.72", "Si–Cl 2.28 Å, order 0.70"], "charge_on_the_first_reactants_atoms_e": -0.01, "structure_Å": "Cl 0.00 0.00 0.00; Si -1.50 -1.23 -0.78; H -2.11 -1.74 0.47; H -2.21 -0.29 -1.66; Cl 0.05 -2.59 -1.80; Cl -2.15 -5.13 -1.44; Si -2.13 -3.20 -2.09; Cl -2.30 -3.28 -4.13"}]}], "rates": {"°C": [100, 200, 300, 400], "log10_rate_constant_cm3_per_molecule_and_s": {"ωB97M-V": [-21.9, -20.4, -19.3, -18.6], "PW6B95-D3(BJ)": [-19.7, -18.6, -17.9, -17.4], "PBE0-D3(BJ)": [-17.9, -17.3, -16.8, -16.4], "r²SCAN-D4": [-18.0, -17.3, -16.8, -16.4], "CCSD(T)": [-22.0, -20.5, -19.5, -18.7], "range": [4.1, 3.2, 2.7, 2.3]}, "ωB97M-V_log10_chance_per_collision": [-12.4, -10.9, -9.9, -9.2], "ωB97M-V_limited_at_300_°C_by": "a saddle", "ωB97M-V_tunnelling_factor_at_the_highest_saddle": [1.0, 1.0, 1.0, 1.0]}, "doubts": ["A single product has to lose its energy in collisions, so at a reactor's low pressure the rate can be far lower, or the product may fall apart in another way."], "run_times": ["search over shapes, conformers and spins, with the learned potential OrbMol-v2, 3 runs (3 to 8 atoms): 10 to 13 s each on 4 vCPUs (AMD EPYC, Intel Xeon).", "ωB97X-D3(BJ) relaxations and vibrations, and single points in four functionals, in PySCF, 2 runs (3 to 5 atoms): 66 to 74 s each on 4 vCPUs (AMD EPYC).", "ωB97X-D3(BJ) relaxations and vibrations, and single points in four functionals, in PySCF (8 atoms): 303 s on 8 vCPUs (AMD EPYC).", "search for a reaction's path, with the learned potential OrbMol-v2, 2 runs (8 atoms): 120 to 276 s each on 16 vCPUs (AMD EPYC).", "ωB97X-D3(BJ) saddle search and vibrations, and single points in four functionals, in PySCF (8 atoms): 736 s on 8 vCPUs (AMD EPYC).", "CCSD(T) in a triple-zeta basis, and MP2 in that and a quadruple-zeta one, in PySCF, 2 runs (8 atoms): 461 to 774 s each on 8 vCPUs (AMD EPYC).", "CCSD(T) in a triple-zeta basis, and MP2 in that and a quadruple-zeta one, in PySCF, 2 runs (3 to 5 atoms): 32 to 63 s each on 4 vCPUs (AMD EPYC)."]}